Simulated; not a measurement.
{"material": "P-6m2 MoP(0001) on P2/c GdTaO₄(001)", "family": "metals on semiconductors and insulators", "design": {"substrate": "GdTaO4", "film": "MoP", "fit": 1}, "method": "One abrupt interface between two stoichiometric slabs in vacuum, at 0 K, with the film strained to the substrate. Indices are on the axes of each space group's standard setting. Each crystal was relaxed beforehand in r²SCAN+rVV10 in VASP. The learned potential PET-MAD ranked its faces and endings, and with D3 chose the arrangement, and but for magnetic metals and some other magnets set the film's thinning and inner displacements and each slab's far face, which DFT holds as they are. r²SCAN+rVV10 in our DFT code (PAW, 480 eV, dipole correction) relaxed up to 6 Å on each side of the interface, and the same atoms of each slab alone, for up to three pairs of endings. The values are those of the pair with the highest work of separation less the cost of its two cuts, which is the potential's less what the bare slabs gain in DFT. Band edges are those of the unstrained bulk crystals in HSE06, plus any spin–orbit shift from r²SCAN in VASP, lined up by the atoms' potentials in each slab's middle, and followed to the interface along any field there.", "check_against_measurements": {"summary": "The barriers were compared with published measurements on 249 pairs, whatever face was measured and with a pair's two barriers related by its measured gap, and were 0.45 eV off for electrons and 0.53 for holes (root mean square), with the largest misses on wide gaps. Their differences between two substrates under one metal beat predicting none, though for electrons only narrowly without the gaps of over 5 eV, but those between two metals on one substrate didn't: they were 0.44 eV off against 0.38, though 70% of those measured at 0.2 eV or more had the right sign. The works were compared with those of 62 pairs, mostly from liquid drops on ceramics or glass and then raised by 28% (the median by which the solid metals' calculated surface energies exceed their liquids' measured surface tensions), and were 0.76 J/m² too high on average, most of all on nitrides, SiC and diamond, and their differences were worse than predicting none (1.04 against 0.54 J/m²). The dipole is unchecked. Where two metals' barriers were calculated to differ by 0.65 eV or more, the measured difference was typically a third of that, so a ranking of metals is the calculation's, and may not hold in real contacts. The 25 electron barriers that were calculated at 0.6 eV or less, with 1.5 eV or more for holes, were 0.5 eV too low on average. About a fifth of the library was added after this comparison: most of its magnets, ordered alloys and semimetals, every crystal of over 24 atoms, and those with Pr, Nd or a noble gas. Eleven electron barriers with those metals, seven of them Cr's, were then 0.77 eV off, or 0.43 without Cr on BN, which was 2.2 eV too low. Three more were stopped unfinished.", "properties": {"electron barrier": {"bar": "missed, with an error in a change of substrate of 0.63 eV, against a bar of 0.40 and 1.31 for predicting no change", "least_change_taken_as_resolved": "0.65 eV"}, "hole barrier": {"bar": "missed, with an error in a change of substrate of 0.80 eV, against a bar of 0.40 and 1.71 for predicting no change", "least_change_taken_as_resolved": "0.8 eV"}}, "failed": {"a barrier's change between two metals on one substrate": "an error of 0.44 eV, against a bar of 0.40 and 0.38 for predicting no change", "work of separation": "an error in a change of 1.04 J/m², against a bar of 0.45 and 0.54 for predicting no change"}}, "known_limit": "Against measurements of liquid metals on crystals with a gap, this method's works of separation did worse than predicting no change. They are those of ideal, clean faces, and can be many times the measured ones, above all on diamond, SiC and nitrides. Where our DFT code holds a lanthanide's 4f shell in the core, it uses pslibrary's PAW files with an added f projector. That projector was set by agreement with VASP, so a repeat in VASP isn't wholly independent.", "warnings": ["The 4f electrons of Gd are held in the core, as for a trivalent atom, by pslibrary's PAW files with an added f projector that was set by agreement with VASP.", "Nothing tests how far the two crystals would react in time, or whether this interface could be grown. Other faces, endings or oxygen contents can give very different values."], "caution": "Some of these results are doubtful; see the notes after them.", "substrate": {"formula": "GdTaO4", "space_group": "P2/c", "lattice_lengths_A": [5.141, 5.462, 5.326], "face": "(001)", "cells_in_the_ending": 1, "outer_planes_before_relaxing": "O, O at 0.5 Å, GdTa at 1.3 Å, O at 2.1 Å (the cut goes through a plane of O₂, and leaves it partly filled, with O)", "on_the_relaxed_bare_face": "each element's outermost atom lies at a depth of 0.0 Å for O, 1.1 Å for Gd and 1.1 Å for Ta", "hse06_gap_eV": 5.6, "r2scan_rvv10_gap_without_spin_orbit_coupling_eV": 4.54, "spin_orbit_coupling_included": true, "bare_ionisation_energy_eV": 8.45, "bare_electron_affinity_eV": 2.85}, "film": {"formula": "MoP", "space_group": "P-6m2", "lattice_lengths_A": [3.229, 3.229, 3.18], "face": "(0001)", "cells_in_the_ending": 1, "outer_planes_before_relaxing": "Mo, P at 1.6 Å", "on_the_relaxed_bare_face": "each element's outermost atom lies at a depth of 0.0 Å for Mo and 1.4 Å for P", "note": "The lattice lengths are the unstrained crystal's, and the bare levels the strained film's.", "bare_work_function_eV": 4.26}, "fit": "10 cells of MoP(0001) on 3 of GdTaO₄(001), with [10-10] along [010], in 84.2 Å² and 206 atoms; the film is strained by −2.4% and −4.5% in the plane and +2.1% along its normal", "values": {"electron_barrier_eV": 1.78, "hole_barrier_eV": 3.82, "work_of_separation_J_per_m2": 2.08, "shortest_distance_across_A": 1.97, "interface_dipole_eV": -0.37}, "standard_errors": {}, "definitions": {"electron_barrier_eV": "The substrate's conduction edge less the Fermi level.", "hole_barrier_eV": "The Fermi level less the substrate's valence edge.", "work_of_separation_J_per_m2": "The energy to part the interface into two relaxed slabs, with the film still strained.", "shortest_distance_across_A": "The shortest distance between an atom of the substrate and one of the film.", "interface_dipole_eV": "How far joining raises the film's levels against the substrate's, from where a common vacuum level puts them."}, "search": ["the learned potential PET-MAD, with D3's dispersion, relaxed 32 placings of 2 pairs of endings, and has a work of separation of 2.02 J/m² for this one", "GdTaO₄ ends, before relaxing and in one cell of its face, in O, O at 0.5 Å, GdTa at 1.3 Å, O at 2.1 Å (the cut goes through a plane of O₂, and leaves it partly filled, with O)", "MoP ends, before relaxing and in one cell of its face, in Mo, P at 1.6 Å", "the potential has no spin, and was given Y in place of Gd"], "other_endings": ["in the same DFT with MoP ending in P, Mo at 1.6 Å, which ranks 0.99 J/m² behind: electron barrier 1.41 eV, hole barrier 4.20 eV, dipole +2.00 eV and work of separation 1.06 J/m², with a bare work function of 6.26 eV for MoP and P–O nearest across (its joined cell's furthest atom, of O, moved 0.73 Å)"], "bonding": "shortest distance across 1.97 Å (Mo–O, the film's atom first); contacts within 1.17 times their covalent radii and 0.7 Å of both atoms' shortest: Mo–O 11.9 per nm² at 1.97–2.36 Å, Mo–Ta 1.2 per nm² at 2.99 Å", "structure": {"cell_A": [[0.0, 5.462, 0.0], [-15.423, 0.0, 0.0], [0.0, 0.0, 44.8]], "symbols": "O O Gd Ta O O O O Gd Ta O O O O Gd Ta O O O O Gd Ta O O O O Gd Ta O O O O Gd Ta O O O O Gd Ta O O O O Gd Ta O O O O Gd Ta O O O O Gd Ta O O O O Gd Ta O O O O Gd Ta O O O O Gd Ta O O O O Gd Ta O O O O Gd Ta O O O O Gd Ta O O O O Gd Ta O O O O Gd Ta O O O O Gd Ta O O O O Gd Ta O O O O Gd Ta O O P Mo P Mo P Mo P Mo P Mo P Mo P Mo P Mo P Mo P Mo P Mo P Mo P Mo P Mo P Mo P Mo P Mo P Mo P Mo P Mo P Mo P Mo P Mo P Mo P Mo P Mo P Mo P Mo P Mo P Mo P Mo P Mo P Mo P Mo P Mo P Mo P Mo P Mo P Mo P Mo", "substrate_atoms": 126, "positions_from_the_learned_potential_A": [[-10.03, 2.74, 6.93], [-6.91, 5.14, 7.11], [-8.4, 1.29, 8.03], [-5.8, 3.94, 7.98], [-9.62, 5.08, 8.73], [-7.12, 2.97, 9.07], [-9.79, 2.45, 9.53], [-7.19, 0.41, 9.8], [-8.59, 4.16, 10.61], [-6.0, 1.62, 10.62], [-9.99, 0.4, 11.42], [-7.35, 2.41, 11.84], [-10.11, 3.02, 12.04], [-7.5, 5.01, 12.46], [-8.89, 1.28, 13.25], [-6.32, 3.79, 13.25], [-10.28, 5.01, 14.03], [-7.65, 3.07, 14.52], [-5.29, 2.39, 14.61], [-7.81, 0.46, 15.11], [-9.2, 4.18, 15.89], [-6.63, 1.68, 15.89], [-5.45, 0.46, 16.67], [-7.96, 2.39, 17.17], [-5.6, 3.07, 17.26], [-8.12, 5.01, 17.75], [-9.51, 1.28, 18.54], [-6.94, 3.79, 18.54], [-5.76, 5.01, 19.32], [-8.28, 3.01, 19.77], [-5.9, 2.41, 19.96], [-8.43, 0.39, 20.38], [-9.81, 4.14, 21.16], [-7.27, 1.62, 21.13], [-6.1, 0.41, 21.95], [-8.54, 2.44, 22.33], [-6.1, 3.05, 22.77], [-8.73, 4.91, 23.11], [-10.0, 1.22, 23.7], [-7.49, 3.76, 23.92], [-6.42, 5.19, 24.76], [-8.08, 2.14, 24.83], [-4.89, 2.74, 6.93], [-1.77, 5.14, 7.11], [-3.26, 1.29, 8.03], [-0.66, 3.94, 7.98], [-4.47, 5.08, 8.73], [-1.98, 2.97, 9.07], [-4.65, 2.45, 9.53], [-2.05, 0.41, 9.8], [-3.45, 4.16, 10.61], [-0.86, 1.62, 10.62], [-4.85, 0.4, 11.42], [-2.21, 2.41, 11.84], [-4.97, 3.02, 12.04], [-2.36, 5.01, 12.46], [-3.75, 1.28, 13.25], [-1.18, 3.79, 13.25], [-5.14, 5.01, 14.03], [-2.51, 3.07, 14.52], [-0.15, 2.39, 14.61], [-2.67, 0.46, 15.11], [-4.06, 4.18, 15.89], [-1.49, 1.68, 15.89], [-0.31, 0.46, 16.67], [-2.82, 2.39, 17.17], [-0.46, 3.07, 17.26], [-2.98, 5.01, 17.75], [-4.37, 1.28, 18.54], [-1.8, 3.79, 18.54], [-0.62, 5.01, 19.32], [-3.14, 2.99, 19.73], [-0.74, 2.42, 19.95], [-3.27, 0.37, 20.36], [-4.68, 4.14, 21.13], [-2.11, 1.61, 21.11], [-0.92, 0.41, 21.95], [-3.44, 2.45, 22.2], [-1.0, 3.01, 22.69], [-3.72, 4.93, 23.05], [-4.94, 1.23, 23.7], [-2.4, 3.8, 23.77], [-1.39, 5.26, 24.48], [-3.25, 2.31, 24.59], [-15.17, 2.74, 6.93], [-12.05, 5.14, 7.11], [-13.54, 1.29, 8.03], [-10.94, 3.94, 7.98], [-14.76, 5.08, 8.73], [-12.26, 2.97, 9.07], [-14.93, 2.45, 9.53], [-12.33, 0.41, 9.8], [-13.73, 4.16, 10.61], [-11.14, 1.62, 10.62], [-15.13, 0.4, 11.42], [-12.49, 2.41, 11.84], [-15.25, 3.02, 12.04], [-12.64, 5.01, 12.46], [-14.03, 1.28, 13.25], [-11.46, 3.79, 13.25], [-15.42, 5.01, 14.03], [-12.79, 3.07, 14.52], [-10.44, 2.39, 14.61], [-12.95, 0.46, 15.11], [-14.34, 4.18, 15.89], [-11.77, 1.68, 15.89], [-10.59, 0.46, 16.67], [-13.1, 2.39, 17.17], [-10.74, 3.07, 17.26], [-13.26, 5.01, 17.75], [-14.65, 1.28, 18.54], [-12.08, 3.79, 18.54], [-10.9, 5.01, 19.32], [-13.4, 3.05, 19.84], [-11.03, 2.41, 19.96], [-13.58, 0.46, 20.45], [-14.94, 4.18, 21.19], [-12.37, 1.66, 21.2], [-11.16, 0.43, 21.89], [-13.66, 2.44, 22.5], [-11.28, 2.98, 22.69], [-13.89, 5.0, 23.15], [-15.21, 1.23, 23.75], [-12.62, 3.78, 23.92], [-11.33, 5.08, 24.4], [-14.26, 3.2, 25.13], [-14.18, 3.3, 37.87], [-14.19, 5.11, 36.21], [-14.18, 3.3, 34.61], [-14.18, 5.11, 32.97], [-14.18, 3.29, 31.35], [-14.18, 5.12, 29.75], [-14.16, 3.29, 28.19], [-14.22, 4.97, 26.59], [-1.85, 3.3, 37.87], [-1.85, 5.11, 36.21], [-1.85, 3.3, 34.61], [-1.85, 5.11, 32.97], [-1.86, 3.3, 31.34], [-1.85, 5.12, 29.73], [-1.85, 3.32, 28.06], [-1.76, 5.09, 26.47], [-0.3, 0.57, 37.87], [-0.3, 2.38, 36.21], [-0.3, 0.57, 34.61], [-0.3, 2.38, 32.97], [-0.31, 0.56, 31.35], [-0.31, 2.37, 29.76], [-0.3, 0.57, 28.06], [-0.2, 2.46, 26.62], [-4.93, 3.3, 37.87], [-4.93, 5.11, 36.21], [-4.93, 3.3, 34.61], [-4.93, 5.11, 32.97], [-4.92, 3.3, 31.35], [-4.92, 5.11, 29.74], [-4.96, 3.27, 28.03], [-5.13, 5.06, 26.54], [-3.39, 0.57, 37.87], [-3.39, 2.38, 36.21], [-3.39, 0.57, 34.61], [-3.39, 2.38, 32.97], [-3.39, 0.58, 31.34], [-3.39, 2.37, 29.74], [-3.4, 0.53, 27.96], [-3.37, 2.4, 26.56], [-8.01, 3.3, 37.87], [-8.02, 5.11, 36.21], [-8.02, 3.3, 34.61], [-8.01, 5.11, 32.97], [-8.03, 3.3, 31.35], [-8.03, 5.13, 29.75], [-8.03, 3.36, 28.12], [-7.84, 5.13, 26.55], [-6.47, 0.57, 37.87], [-6.47, 2.38, 36.21], [-6.47, 0.57, 34.61], [-6.47, 2.38, 32.97], [-6.47, 0.57, 31.35], [-6.47, 2.39, 29.76], [-6.45, 0.6, 28.14], [-6.67, 2.35, 26.57], [-11.1, 3.3, 37.87], [-11.1, 5.11, 36.21], [-11.1, 3.3, 34.61], [-11.1, 5.11, 32.97], [-11.09, 3.31, 31.33], [-11.1, 5.11, 29.71], [-11.1, 3.29, 27.95], [-11.17, 5.09, 26.44], [-9.56, 0.57, 37.87], [-9.56, 2.38, 36.21], [-9.56, 0.57, 34.61], [-9.56, 2.38, 32.97], [-9.57, 0.58, 31.33], [-9.57, 2.38, 29.72], [-9.57, 0.55, 27.98], [-9.4, 2.38, 26.54], [-12.64, 0.57, 37.87], [-12.64, 2.38, 36.21], [-12.64, 0.57, 34.61], [-12.64, 2.38, 32.97], [-12.63, 0.56, 31.34], [-12.62, 2.36, 29.73], [-12.64, 0.56, 28.0], [-12.78, 2.41, 26.47]], "relaxed_positions_A": [[-10.03, 2.74, 6.93], [-6.91, 5.14, 7.11], [-8.4, 1.29, 8.03], [-5.8, 3.94, 7.98], [-9.62, 5.08, 8.73], [-7.12, 2.97, 9.07], [-9.79, 2.45, 9.53], [-7.19, 0.41, 9.8], [-8.59, 4.16, 10.61], [-6.0, 1.62, 10.62], [-9.99, 0.4, 11.42], [-7.35, 2.41, 11.84], [-10.11, 3.02, 12.04], [-7.5, 5.01, 12.46], [-8.89, 1.28, 13.25], [-6.32, 3.79, 13.25], [-10.28, 5.01, 14.03], [-7.65, 3.07, 14.52], [-5.29, 2.39, 14.61], [-7.81, 0.46, 15.11], [-9.2, 4.18, 15.89], [-6.63, 1.68, 15.89], [-5.45, 0.46, 16.67], [-7.96, 2.39, 17.17], [-5.6, 3.07, 17.26], [-8.12, 5.01, 17.75], [-9.51, 1.28, 18.54], [-6.94, 3.79, 18.54], [-5.76, 5.01, 19.32], [-8.28, 3.04, 19.77], [-5.91, 2.41, 19.95], [-8.43, 0.43, 20.4], [-9.82, 4.15, 21.2], [-7.28, 1.66, 21.17], [-6.13, 0.42, 21.97], [-8.58, 2.45, 22.35], [-6.14, 3.05, 22.75], [-8.74, 4.93, 23.13], [-10.01, 1.24, 23.76], [-7.52, 3.77, 23.95], [-6.39, 5.12, 24.79], [-8.0, 2.11, 24.85], [-4.89, 2.74, 6.93], [-1.77, 5.14, 7.11], [-3.26, 1.29, 8.03], [-0.66, 3.94, 7.98], [-4.47, 5.08, 8.73], [-1.98, 2.97, 9.07], [-4.65, 2.45, 9.53], [-2.05, 0.41, 9.8], [-3.45, 4.16, 10.61], [-0.86, 1.62, 10.62], [-4.85, 0.4, 11.42], [-2.21, 2.41, 11.84], [-4.97, 3.02, 12.04], [-2.36, 5.01, 12.46], [-3.75, 1.28, 13.25], [-1.18, 3.79, 13.25], [-5.14, 5.01, 14.03], [-2.51, 3.07, 14.52], [-0.15, 2.39, 14.61], [-2.67, 0.46, 15.11], [-4.06, 4.18, 15.89], [-1.49, 1.68, 15.89], [-0.31, 0.46, 16.67], [-2.82, 2.39, 17.17], [-0.46, 3.07, 17.26], [-2.98, 5.01, 17.75], [-4.37, 1.28, 18.54], [-1.8, 3.79, 18.54], [-0.62, 5.01, 19.32], [-3.14, 3.02, 19.73], [-0.76, 2.42, 19.94], [-3.26, 0.4, 20.38], [-4.69, 4.15, 21.17], [-2.12, 1.65, 21.15], [-0.95, 0.43, 21.98], [-3.47, 2.46, 22.23], [-1.04, 3.02, 22.7], [-3.74, 4.94, 23.11], [-4.99, 1.24, 23.78], [-2.45, 3.79, 23.82], [-1.36, 5.19, 24.53], [-3.18, 2.22, 24.6], [-15.17, 2.74, 6.93], [-12.05, 5.14, 7.11], [-13.54, 1.29, 8.03], [-10.94, 3.94, 7.98], [-14.76, 5.08, 8.73], [-12.26, 2.97, 9.07], [-14.93, 2.45, 9.53], [-12.33, 0.41, 9.8], [-13.73, 4.16, 10.61], [-11.14, 1.62, 10.62], [-15.13, 0.4, 11.42], [-12.49, 2.41, 11.84], [-15.25, 3.02, 12.04], [-12.64, 5.01, 12.46], [-14.03, 1.28, 13.25], [-11.46, 3.79, 13.25], [-15.42, 5.01, 14.03], [-12.79, 3.07, 14.52], [-10.44, 2.39, 14.61], [-12.95, 0.46, 15.11], [-14.34, 4.18, 15.89], [-11.77, 1.68, 15.89], [-10.59, 0.46, 16.67], [-13.1, 2.39, 17.17], [-10.74, 3.07, 17.26], [-13.26, 5.01, 17.75], [-14.65, 1.28, 18.54], [-12.08, 3.79, 18.54], [-10.9, 5.01, 19.32], [-13.4, 3.07, 19.82], [-11.05, 2.41, 19.94], [-13.58, 0.48, 20.45], [-14.95, 4.18, 21.23], [-12.38, 1.68, 21.22], [-11.18, 0.44, 21.92], [-13.69, 2.46, 22.48], [-11.32, 2.98, 22.69], [-13.87, 5.04, 23.15], [-15.22, 1.25, 23.81], [-12.67, 3.78, 23.94], [-11.33, 5.03, 24.43], [-14.26, 3.17, 25.1], [-14.16, 3.24, 37.93], [-14.16, 5.06, 36.28], [-14.16, 3.24, 34.68], [-14.16, 5.06, 33.04], [-14.15, 3.24, 31.41], [-14.15, 5.07, 29.81], [-14.12, 3.25, 28.25], [-14.19, 4.92, 26.65], [-1.82, 3.24, 37.93], [-1.82, 5.06, 36.28], [-1.82, 3.24, 34.68], [-1.82, 5.06, 33.04], [-1.83, 3.25, 31.4], [-1.83, 5.07, 29.78], [-1.81, 3.26, 28.11], [-1.74, 5.03, 26.53], [-0.27, 0.51, 37.93], [-0.28, 2.33, 36.28], [-0.28, 0.51, 34.68], [-0.28, 2.32, 33.04], [-0.28, 0.51, 31.41], [-0.29, 2.31, 29.82], [-0.27, 0.53, 28.1], [-0.14, 2.4, 26.69], [-4.9, 3.24, 37.93], [-4.9, 5.06, 36.28], [-4.9, 3.24, 34.68], [-4.9, 5.06, 33.04], [-4.89, 3.25, 31.4], [-4.88, 5.05, 29.79], [-4.91, 3.22, 28.07], [-5.09, 5.01, 26.58], [-3.36, 0.51, 37.93], [-3.36, 2.33, 36.28], [-3.36, 0.51, 34.68], [-3.36, 2.32, 33.04], [-3.36, 0.52, 31.4], [-3.36, 2.31, 29.78], [-3.38, 0.49, 27.99], [-3.32, 2.36, 26.56], [-7.99, 3.24, 37.93], [-7.99, 5.06, 36.28], [-7.99, 3.24, 34.68], [-7.99, 5.06, 33.04], [-8.0, 3.24, 31.41], [-8.01, 5.08, 29.81], [-7.99, 3.3, 28.19], [-7.87, 5.06, 26.63], [-6.44, 0.51, 37.93], [-6.45, 2.33, 36.28], [-6.44, 0.51, 34.68], [-6.44, 2.32, 33.04], [-6.44, 0.51, 31.41], [-6.44, 2.33, 29.81], [-6.43, 0.54, 28.18], [-6.61, 2.29, 26.65], [-11.07, 3.24, 37.93], [-11.07, 5.06, 36.28], [-11.07, 3.24, 34.68], [-11.07, 5.06, 33.04], [-11.06, 3.26, 31.39], [-11.07, 5.06, 29.76], [-11.07, 3.23, 27.99], [-11.15, 5.03, 26.46], [-9.53, 0.51, 37.93], [-9.53, 2.33, 36.28], [-9.53, 0.51, 34.68], [-9.53, 2.32, 33.04], [-9.54, 0.52, 31.4], [-9.55, 2.32, 29.78], [-9.57, 0.5, 28.01], [-9.35, 2.35, 26.59], [-12.61, 0.51, 37.93], [-12.61, 2.33, 36.28], [-12.61, 0.51, 34.68], [-12.61, 2.32, 33.04], [-12.6, 0.51, 31.41], [-12.58, 2.31, 29.79], [-12.61, 0.52, 28.03], [-12.77, 2.38, 26.52]], "largest_force_eV_per_A": 0.079}, "notes_on_the_results": {"warnings": ["GdTaO₄'s bare levels, and so the dipole, are those of its partly filled plane, and may be far from a real surface's. So may the line-up, where the crystals hardly bond.", "The joined cell has rearranged, moving an atom of O in GdTaO₄ by 1.3 Å, and another search could end elsewhere."]}, "run_times": ["structure search with the learned potential PET-MAD and D3 (206 atoms): 449 s on 16 vCPUs (AMD EPYC).", "r²SCAN+rVV10 potentials and edges of a bulk crystal in our DFT code (12 atoms): 5 s on 16 vCPUs (AMD EPYC).", "HSE06 band edges of a bulk crystal in our DFT code (12 atoms): 31 s on 16 vCPUs (AMD EPYC).", "r²SCAN+rVV10 relaxation of a slab in our DFT code, 6 runs (126 to 206 atoms): 664 to 21,631 s each on 16 vCPUs (AMD EPYC, Intel Xeon).", "r²SCAN+rVV10 single point of a slab in our DFT code, 3 runs (126 to 206 atoms): 252 to 2,857 s each on 16 vCPUs (AMD EPYC).", "r²SCAN+rVV10 relaxation of a slab in our DFT code, 2 runs (80 atoms): 38 to 131 s each on 16 vCPUs (AMD EPYC).", "r²SCAN+rVV10 single point of a slab in our DFT code, 2 runs (80 atoms): 22 to 56 s each on 16 vCPUs (AMD EPYC)."]}